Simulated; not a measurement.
{"formula": "La5ZnSn3", "space_group": "P6_3/mcm", "property": "a calculation that gave no result", "of": {"calculation": "magnetocrystalline anisotropy", "settings": {"functional": "r2SCAN", "self-consistent": false}}, "method": {"name": "magnetocrystalline anisotropy, for the crystal as relaxed in r²SCAN", "program": "dft"}, "notes": ["The remaining notes are on the crystal's structure and ground state.", "r²SCAN can give a metal moments that are too large, or that the real one lacks, and can choose the wrong order."], "structure": {"cell": {"a": 9.753, "c": 6.897}, "sites": [["La", "4d", "1/3", "2/3", 0], ["La", "6g", 0.2753, 0, 0.25], ["Zn", "2b", 0, 0, 0], ["Sn", "6g", 0.6258, 0, 0.25]], "relaxed_in": "r²SCAN", "starting_structure": "a guess, made by putting other elements into another crystal's structure, and relaxing or resizing it with learned potentials"}, "ground_state": {"method": "r²SCAN", "program": "dft", "energy_above_hull_meV_per_atom": 38, "magnetic_order": "ferromagnetic"}, "notes_on_the_results": {"notes": ["The anisotropy is not settled, since the spins' response to spin–orbit coupling could not be solved."]}, "run_times": {"this_calculation": ["r²SCAN single point with force-theorem magnetic anisotropy, stopped by an error (18 atoms, 96 k-points, spin-polarised): 2.3 min on 16 vCPUs (Intel Xeon)."]}}